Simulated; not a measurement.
{"formula": "Ba3Zn4Si2", "space_group": "C2/m", "property": "Bader charges", "method": {"name": "r²SCAN, with Bader's analysis of the density", "program": "our DFT code", "known_error": "In our tests on over 100 crystals, our DFT code's and VASP's mean charges of an element differed by 0.01 e in the median, and by about 0.3 e at most, in perchlorates, where our DFT code's match a calculation with all the electrons."}, "notes": ["Sites are numbered by element in the order of the structure's list, and are given only where an element's atoms differ by 0.05 e or more.", "A Bader charge is not an oxidation state: in a salt it's usually smaller, and in an alloy it also counts how the atoms share the space.", "Our own script averages the atoms' charges, and gives any maximum of the density on a bond between two like atoms of a non-metal or metalloid to those atoms.", "Electrons between the atoms, as in an electride, count as an atom's unless the density has a maximum there."], "caution": "The crystal's structure or ground state is in some doubt; see the notes after the results.", "structure": {"cell": {"a": 12.464, "b": 4.342, "c": 9.163, "beta": 96}, "sites": [["Ba", "2a", 0, 0, 0], ["Ba", "4i", 0.3377, 0, 0.3395], ["Zn", "4i", 0.0595, 0, 0.3818], ["Zn", "4i", 0.2791, 0, 0.9341], ["Si", "4i", 0.3867, 0, 0.7201]], "relaxed_in": "r²SCAN", "starting_structure": "a guess, made by putting other elements into a known structure and scaling its cell"}, "values": {"mean_charges_e": {"Ba": 1.22, "Zn": -0.38, "Si": -1.08}, "charges_of_unlike_sites_e": {"Zn1": -0.31, "Zn2": -0.45}, "mean_basin_volumes_Å3": {"Ba": 29.2, "Zn": 24.3, "Si": 30.8}}, "ground_state": {"method": "r²SCAN", "program": "our DFT code", "energy_above_hull_meV_per_atom": 30, "magnetic_order": "ferromagnetic", "kind_of_order_is_decided_in_this_method": false}, "notes_on_the_results": {"notes": ["The remaining notes are on the crystal's structure and ground state.", "The magnetic order is undecided, since the lowest states are too close to rank with confidence. DFT often gives a metal weak moments that the real one lacks, so this one's may not be real."]}, "run_times": {"this_property": ["Our DFT code, r²SCAN single point with Bader charges, 2 runs (9 atoms, 384 k-points, spin-polarised): 64 to 83 s each on 16 vCPUs (Intel Xeon)."]}}